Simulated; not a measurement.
{"formula": "Sr2ZnAs2", "space_group": "Ibam", "property": "Bader charges", "method": {"name": "r²SCAN+rVV10, with Bader's analysis of the density", "program": "our DFT code", "known_error": "In our tests on over 100 crystals, our DFT code's and VASP's mean charges of an element differed by 0.01 e in the median, and by about 0.3 e at most, in perchlorates, where our DFT code's match a calculation with all the electrons."}, "notes": ["A Bader charge is not an oxidation state: in a salt it's usually smaller, and in an alloy it also counts how the atoms share the space.", "Our own script averages the atoms' charges, and gives any maximum of the density on a bond between two like atoms of a non-metal or metalloid to those atoms."], "caution": "The crystal's structure or ground state is in some doubt; see the notes after the results.", "structure": {"cell": {"a": 6.569, "b": 12.768, "c": 6.334}, "sites": [["Sr", "8j", 0.1949, 0.3605, 0], ["Zn", "4a", 0, 0, 0.25], ["As", "8j", 0.2118, 0.1131, 0]], "relaxed_in": "r²SCAN+rVV10", "starting_structure": "a guess, made by putting other elements into another crystal's structure, and relaxing or resizing it with learned potentials"}, "values": {"mean_charges_e": {"Sr": 1.42, "Zn": 0.36, "As": -1.6}, "mean_basin_volumes_Å3": {"Sr": 20.4, "Zn": 14.4, "As": 38.8}}, "ground_state": {"method": "r²SCAN+rVV10", "program": "our DFT code", "energy_above_hull_meV_per_atom": 0, "magnetic_order": "none"}, "notes_on_the_results": {"notes": ["The remaining notes are on the crystal's structure and ground state.", "At its size, the gap in r²SCAN+rVV10 is typically 20 to 40% too narrow, by our tests, and can be under half the real one."]}, "run_times": {"this_property": ["Our DFT code, r²SCAN+rVV10 single point with Bader charges (10 atoms, 147 k-points): 28 s on 4 vCPUs (AMD EPYC)."]}}